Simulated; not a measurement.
{"title": "Ordered monolayers of R–PO(OH)₂ (R = phenyl) on bare RuO₂(110)", "method": "Plane-wave PAW DFT in VASP 6.6.1, at 0 K with no vibrations. rev-vdW-DF2 relaxed the structures, and r²SCAN+rVV10, optB88-vdW and BEEF-vdW are single points on those. The three vdW-DFs use VASP's recommended PAW datasets at 500 eV, and r²SCAN+rVV10 harder ones at 600 eV. The single points have real-space projectors, a dipole correction and on a metal a finer mesh of k-points than the relaxations. Smearing is Gaussian, of 0.15 eV on a metal and otherwise 0.03, and energies are extrapolated to none. At each density, rigid molecules with extended chains were packed from random starts, the learned potential PET-MAD-S with D3 relaxed and varied the best of those, and DFT relaxed the lowest few. The free molecule is the lowest of up to four conformers, with its chain extended. A second search on the potential began from the lowest arrangements of the heads and their protons that it had found with ethyl tails.", "known_errors": "This kind of calculation missed our marks against measured monolayers, each of which was compared at its measured density, or else at the one with the lowest energy per molecule. For 33 layers the change of work function was off by 0.5 to 0.6 eV (69 to 87%, by the functional), mostly too negative, which is about as poor as guessing one value. Only 8 of those were measured from a clean face, and there rev-vdW-DF2 was off by 0.4 eV (56%). The tilts of 22 were off by 23° (109%), mostly too large. The thicknesses of 13 were off by 18%, and the densities of 18 by 19%, both mostly too small. The energies are unchecked. A second, harder search of 55 random layers found a packing over 0.1 eV lower for 3 of them, by up to 0.3 eV (16%). It moved their changes of work function, which depend strongly on the packing, by about 0.14 eV (12%) on average, and by up to 1.6 eV. Finer k-points moved 16 layers' energies by at most 0.02 eV (0.3% on average). The layer is a perfect crystal with at most three molecules in its cell, on a flat face. So small a cell can space the heads unevenly, which overstates a layer's crowding. A real layer has disordered chains, domains and pinholes, and may rebuild the face, as thiolates do on Cu, Ag and Au by binding adatoms. The search started from the stated form of the head, with acidic protons free to move, so another form may be lower. No barrier to forming the layer, or to its falling apart, was calculated. The energies leave out the entropy that a gas loses on binding, and any solvent, so they don't by themselves say which density forms. ", "face": {"name": "bare RuO₂(110)", "made": "The slab was cut from the bulk crystal, with 3 trilayers. The lowest is held at the bulk's places. It keeps the lattice constants of r²SCAN+rVV10, and was relaxed again in each layer's own cell.", "caveat": "This slab's lowest state is magnetic in r²SCAN+rVV10, and more weakly so in RPBE, which wasn't checked against a measurement. The values here are with no spin."}, "molecule": {"formula": "C₆H₇O₃P", "smiles": "OP(=O)(O)c1ccccc1", "R": "phenyl"}, "equation": "R–PO(OH)₂ → RPO₃H* + H*", "notation": "* marks what is on the face, and a negative energy is downhill from the clean face and the gas. The H* is on one of the face's anions. A tilt is from the face's normal, and the thickness runs from the clean face's highest atom to each molecule's highest, both other than H, and is averaged over the cell's molecules. The change of work function is that of the vacuum level over the face, against that under the slab.", "layers": [{"molecules_per_nm²": 5.1, "area_per_molecule_Å²": 19.6, "molecules_in_the_cell": 2, "k_points": "7×7", "energy_of_the_equation_per_molecule_eV": {"rev-vdW-DF2": -2.5, "r²SCAN+rVV10": -2.75, "optB88-vdW": -2.79, "BEEF-vdW": -1.71}, "energy_per_area_in_rev-vdW-DF2_eV_per_nm²": -12.8, "change_of_work_function_eV": {"rev-vdW-DF2": -1.22, "r²SCAN+rVV10": -1.1, "optB88-vdW": -1.2, "BEEF-vdW": -1.13}, "work_function_of_the_clean_slab_eV": {"rev-vdW-DF2": 5.68, "r²SCAN+rVV10": 5.61, "optB88-vdW": 5.75, "BEEF-vdW": 5.78}, "tilt_of_each_tail_degrees": [11, 16], "thickness_Å": 6.7, "each_molecule's_bonds_to_the_face_Å": ["O–Ru 2.09, O–Ru 2.12", "none"], "packings_relaxed_with_the_potential": 479, "DFT's_other_packings_above_it_eV_per_molecule": [0.03, 0.04], "doubts": ["Some of these results are doubtful; see the notes after them."], "notes_on_the_results": {"doubts": ["Not every molecule has a bond to the face, going by distances.", "Protons moved as it relaxed. In each cell the molecules have given 1 to the face, where by the equation they give 2. The values are of the relaxed structure.", "A run with spin in rev-vdW-DF2, on the relaxations' k-points, kept 1.0 μB a cell, which the values leave out."]}}, {"molecules_per_nm²": 3.4, "area_per_molecule_Å²": 29.4, "molecules_in_the_cell": 2, "k_points": "5×6", "energy_of_the_equation_per_molecule_eV": {"rev-vdW-DF2": -3.31, "r²SCAN+rVV10": -3.59, "optB88-vdW": -3.59, "BEEF-vdW": -2.66}, "energy_per_area_in_rev-vdW-DF2_eV_per_nm²": -11.3, "change_of_work_function_eV": {"rev-vdW-DF2": -0.74, "r²SCAN+rVV10": -0.61, "optB88-vdW": -0.73, "BEEF-vdW": -0.63}, "work_function_of_the_clean_slab_eV": {"rev-vdW-DF2": 5.68, "r²SCAN+rVV10": 5.62, "optB88-vdW": 5.76, "BEEF-vdW": 5.79}, "tilt_of_each_tail_degrees": [42, 34], "thickness_Å": 5.4, "each_molecule's_bonds_to_the_face_Å": ["O–Ru 2.04", "O–Ru 2.06, O–Ru 2.09"], "packings_relaxed_with_the_potential": 479, "DFT's_other_packings_above_it_eV_per_molecule": [0.03, 0.04], "doubts": ["Some of these results are doubtful; see the notes after them."], "notes_on_the_results": {"doubts": ["A run with spin in rev-vdW-DF2, on the relaxations' k-points, kept 2.0 μB a cell, which the values leave out."]}}, {"molecules_per_nm²": 2.55, "area_per_molecule_Å²": 39.2, "molecules_in_the_cell": 1, "k_points": "7×7", "energy_of_the_equation_per_molecule_eV": {"rev-vdW-DF2": -3.79, "r²SCAN+rVV10": -4.1, "optB88-vdW": -4.02, "BEEF-vdW": -3.14}, "energy_per_area_in_rev-vdW-DF2_eV_per_nm²": -9.7, "change_of_work_function_eV": {"rev-vdW-DF2": -1.08, "r²SCAN+rVV10": -0.98, "optB88-vdW": -1.07, "BEEF-vdW": -0.97}, "work_function_of_the_clean_slab_eV": {"rev-vdW-DF2": 5.68, "r²SCAN+rVV10": 5.61, "optB88-vdW": 5.75, "BEEF-vdW": 5.78}, "tilt_of_each_tail_degrees": [37], "thickness_Å": 5.3, "each_molecule's_bonds_to_the_face_Å": ["O–Ru 2.06, O–Ru 2.10"], "packings_relaxed_with_the_potential": 226, "DFT's_other_packings_above_it_eV_per_molecule": [0.07, 0.1], "doubts": ["Some of these results are doubtful; see the notes after them."], "notes_on_the_results": {"doubts": ["A run with spin in rev-vdW-DF2, on the relaxations' k-points, kept 1.2 μB a cell, which the values leave out."]}}], "between_the_densities": {"molecules_per_nm²_with_the_lowest_energy_per_molecule": {"rev-vdW-DF2": 2.55, "r²SCAN+rVV10": 2.55, "optB88-vdW": 2.55, "BEEF-vdW": 2.55}, "one_density_is_within_0.05_eV_of_the_lowest_in_every_method": true, "energy_of_each_added_molecule_eV": {"from 2.55 to 3.40 per nm²": {"rev-vdW-DF2": -1.9, "r²SCAN+rVV10": -2.1, "optB88-vdW": -2.3, "BEEF-vdW": -1.2}, "from 3.40 to 5.10 per nm²": {"rev-vdW-DF2": -0.9, "r²SCAN+rVV10": -1.1, "optB88-vdW": -1.2, "BEEF-vdW": 0.2}}, "note": "An added molecule's energy is a small difference between two layers, which magnifies their errors several times."}, "structure_of_one_layer": {"molecules_per_nm²": 3.4, "cell_Å": [[-1.595, 8.712, 0.0], [-6.114, -3.485, 0.0], [0.0, 0.0, 36.0]], "atoms_Å": ["O -5.14 3.48 1.00 held", "Ru -0.80 4.36 2.23 held", "Ru -3.85 2.61 2.23 held", "O -4.94 1.02 2.23 held", "O -2.77 4.21 2.23 held", "O -5.14 3.48 3.46 held", "O -3.38 6.08 4.14", "Ru -5.15 3.47 5.40", "Ru -5.63 -0.01 5.37", "O -3.18 3.61 5.41", "O -4.55 1.59 5.38", "O -3.37 6.10 6.62", "O -5.18 3.43 7.33", "Ru -3.42 6.04 8.55", "Ru -3.87 2.56 8.59", "O -5.01 0.98 8.57", "O -2.81 4.16 8.51", "O -5.09 3.48 9.99", "O -2.57 1.74 1.00 held", "Ru -4.34 -0.87 2.23 held", "Ru -1.28 0.87 2.23 held", "O -2.37 -0.73 2.23 held", "O -6.32 -1.02 2.23 held", "O -2.57 1.74 3.46 held", "O -0.81 4.34 4.14", "Ru -2.58 1.73 5.40", "Ru -3.06 -1.75 5.37", "O -0.61 1.87 5.41", "O -1.97 -0.16 5.38", "O -0.81 4.36 6.60", "O -2.61 1.65 7.35", "Ru -0.85 4.29 8.52", "Ru -1.34 0.80 8.61", "O -2.43 -0.81 8.66", "O -6.37 -1.08 8.45", "O -2.61 1.69 9.68", "O 0.00 -0.00 1.00 held", "Ru -3.37 6.10 2.23 held", "Ru -6.42 4.36 2.23 held", "O -1.39 6.24 2.23 held", "O -5.34 5.95 2.23 held", "O 0.00 -0.00 3.46 held", "O -4.35 -0.88 4.14", "Ru -0.01 -0.02 5.41", "Ru -2.09 5.22 5.37", "O -5.74 5.36 5.40", "O -7.12 3.33 5.37", "O -4.34 -0.89 6.61", "O -0.04 -0.09 7.35", "Ru -4.42 -0.91 8.53", "Ru -6.45 4.30 8.59", "O -1.44 6.18 8.65", "O -5.40 5.92 8.53", "O 0.00 -0.03 9.86", "O -3.63 5.73 10.56", "P -3.16 6.53 11.82", "O -4.13 7.77 12.00", "O -1.74 7.05 11.79", "C -3.47 5.41 13.18", "C -4.78 4.92 13.37", "C -5.04 4.02 14.39", "C -4.00 3.61 15.24", "C -2.71 4.10 15.06", "C -2.44 5.00 14.03", "H -1.71 8.11 10.74", "H -5.59 5.24 12.71", "H -6.05 3.64 14.53", "H -4.21 2.89 16.04", "H -1.90 3.76 15.71", "H -1.42 5.37 13.86", "O -6.97 0.51 10.56", "P -5.69 0.19 11.36", "O -4.97 1.52 11.80", "O -4.69 -0.75 10.60", "C -6.04 -0.67 12.88", "C -5.26 -0.40 14.02", "C -5.42 -1.18 15.16", "C -6.36 -2.21 15.18", "C -7.15 -2.46 14.06", "C -6.99 -1.70 12.90", "H -3.38 -0.93 11.43", "H -4.52 0.40 13.99", "H -4.80 -0.98 16.04", "H -6.48 -2.82 16.08", "H -7.89 -3.27 14.06", "H -7.61 -1.91 12.02", "H -4.59 4.24 10.41", "H -5.14 2.31 11.20"]}, "run_times": ["rev-vdW-DF2 relaxation of a molecule in VASP, with the learned potential PET-MAD-S choosing the steps, 2 runs (17 atoms): 363 to 450 s each on 32 vCPUs (AMD EPYC, Intel Xeon).", "single points of a molecule in VASP, in rev-vdW-DF2, optB88-vdW, BEEF-vdW (17 atoms): 207 s on 32 vCPUs (Intel Xeon).", "single points of a molecule in VASP, in r²SCAN+rVV10 (17 atoms): 248 s on 32 vCPUs (AMD EPYC).", "search over packings with the learned potential PET-MAD-S and D3, 20 runs (62 to 88 atoms): 593 to 1,270 s each on 32 vCPUs (AMD EPYC, Intel Xeon).", "rev-vdW-DF2 relaxation in VASP, with the learned potential PET-MAD-S choosing the steps, 12 runs (53 to 88 atoms): 1,547 to 7,755 s each on 32 vCPUs (AMD EPYC, Intel Xeon).", "rev-vdW-DF2 relaxation in VASP, with the learned potential PET-MAD-S choosing the steps, 4 runs (36 atoms): 1,250 to 2,417 s each on 16 vCPUs (AMD EPYC, Intel Xeon).", "single points in VASP, in rev-vdW-DF2, optB88-vdW, BEEF-vdW, 8 runs (53 to 88 atoms): 2,111 to 4,829 s each on 32 vCPUs (AMD EPYC, Intel Xeon).", "single points in VASP, in rev-vdW-DF2, optB88-vdW, BEEF-vdW, 2 runs (36 atoms): 2,293 to 3,758 s each on 16 vCPUs (AMD EPYC).", "single points in VASP, in r²SCAN+rVV10, 5 runs (36 to 88 atoms): 2,671 to 8,338 s each on 32 vCPUs (AMD EPYC, Intel Xeon).", "single points in VASP, in rev-vdW-DF2, with spin, 3 runs (53 to 88 atoms): 971 to 2,483 s each on 32 vCPUs (AMD EPYC, Intel Xeon).", "search over packings with the learned potential PET-MAD-S and D3, 10 runs (49 to 53 atoms): 256 to 414 s each on 16 vCPUs (AMD EPYC)."]}